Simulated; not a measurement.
{"property": "structure and energy of a dislocation's core", "host": "SiC", "host_structure": "4H", "dislocation": "Frank partial of vacancy type", "burgers_vector": "1/4[0001], 2.52 Å long", "line": "⟨11-20⟩", "fault_plane": "(0001)", "form": "Si core: 5/7 ring, with every atom fourfold; C core: another bonding, which relaxed from the start '5/7 ring, with every atom fourfold' (rings as seen along the line)", "series": "The Frank partial of vacancy type by host and by form, and the dislocations of 4H-SiC.", "cell": "A periodic cell of 356 atoms, 6.2 Å long along the line, has two straight dislocations of opposite sign, joined by a ribbon of Frank stacking fault. Each lies 12 Å from the nearest other, and the cell was strained to cancel its mean stress, except along the line. The two cores are chemically unlike.", "method": "Plane-wave PAW DFT, at 0 K, with no vibrations or spin–orbit coupling. Every run has a cutoff of 330 eV (the middle of its fade, and below the program's default for many elements) and Gaussian smearing of 0.01 eV. r²SCAN relaxed the structures, at its own lattice. The values in HSE06 and a dielectric-dependent r²SCAN hybrid (15.1% exact exchange, which is 1/ε∞ in r²SCAN) are single points on those. Each supercell's energy follows the DFT code's search for lower electronic states, magnetic ones included. Forces are under 0.005 eV/Å on a 1×1×2 k-mesh that is shifted by a quarter step. The final energies and bands are on Γ-centred meshes, of 1×1×6 in r²SCAN, and 1×1×4 in HSE06 and the dielectric-dependent r²SCAN hybrid.", "search": "Classical potentials, fitted to other crystals of this sort or to this one, relaxed 1410 starts from elasticity, some after heating. DFT relaxed 4 of their low or well-known forms. The learned potential PET-MAD then relaxed 320 random leaps from the lowest, and DFT relaxed 2 of its other forms. Only neutral, stoichiometric cells of this period were tried.", "definition": "Energies are for each Å of one dislocation, as the mean of the two. The excess is over the same atoms in the perfect crystal, and depends on this cell. The core's energy is that less the array's anisotropic elastic energy and the fault's, such that a lone dipole of width d along x has 2 E_core + 2 K ln(d/b) + γd. So it depends on the choice of b as the core's radius. The excess volume is the cell's over the crystal's for the same atoms, at the crystal's length along the line. Forms are compared by the core's energy, with r²SCAN's elastic and fault energies in every method.", "known_errors": "This kind of calculation missed its check against measurements. Only 4 of 11 HSE06 level depths were within a factor of 1.5 (median error 61%), and those of partials in CdTe, ZnSe and GaN, which charge each other in these cells, were 680–850% too deep. r²SCAN matched 9 of 11 imaged forms, no better than guessing, missing AlN's edge and GaN's mixed core. Two spacings in CdTe were 1% and 11% too wide. Energies and bond lengths are unchecked. For the lowest forms of 12 partials and Lomer dislocations, a cell with 1.8 times the atoms changed the core's energy by 0.005 eV/Å (2%) on average, and the array's HSE06 gap by 0.05 eV (5%). Split and metallic cores can change several times as much. In 19 random cases, twice as many leaps from another seed found a lower form twice, by up to 0.015 eV/Å (4%), and once missed the first search's, by 0.07 eV/Å (12%). In 58 tests of r²SCAN, PBEsol and RPBE on small cells, these settings gave forces within 0.5% of those at 600 eV with the default cores.", "doubts": ["Some of these results are doubtful; see the notes after them."], "excess_energy_eV_per_ang": {"r²SCAN": 2.859, "HSE06": 2.873, "dielectric-dependent r²SCAN hybrid": 2.956}, "agreement": "They span 0.097 eV/Å, or 3% of their mean size.", "in_r²SCAN": {"core_energy_eV_per_ang": 2.238, "elastic_energy_eV_per_ang": 0.622, "prefactor_K_eV_per_ang": 0.785, "fault_energy_mJ_per_m2": -1, "excess_volume_ang3_per_ang": 2.0, "crystal": {"lattice_ang": {"a": 3.078, "c": 10.077}, "stiffness_GPa": {"C11": 525, "C12": 109, "C13": 51, "C33": 573, "C44": 172}}}, "forms": {"energy_over_r²SCAN's_lowest_form_eV_per_ang": {"Si core: a bonding that a classical potential proposed, split or spread over 6 Å; C core: a bonding that a classical potential proposed": {"r²SCAN": 0.0, "HSE06": 0.0, "dielectric-dependent r²SCAN hybrid": 0.0}, "Si core: 5/7 ring, with every atom fourfold; C core: another bonding, which relaxed from the start '5/7 ring, with every atom fourfold' (rings as seen along the line)": {"r²SCAN": 0.375, "HSE06": 0.421, "dielectric-dependent r²SCAN hybrid": 0.407}}, "agreement": "No method puts another form more than 0.005 eV/Å below r²SCAN's lowest.", "caution": "Some of these results are doubtful; see the notes after them.", "notes_on_the_results": {"caution": ["The forms' two cores ended from 16 to 20 Å apart along x. The elastic term makes up for that only roughly: one 60° core of Si differed by 0.06 eV/Å (18%) between 17 and 21 Å."]}}, "Kohn_Sham_levels": {"about": "In eV above the perfect crystal's valence edge, as the potential at the atoms farthest from the cores places it, and at the mesh's k-points. They include the shifts from the array's strain and its fault. Where has_gap is false, bands overlap or are partly filled. bands has up to four filled and four empty ones that reach into the gap (in a magnetic cell each is one spin's), each as its lowest and highest level, its filling, and at its end nearest mid-gap its shares within 2.3 bonds of the Si core and the C core (where an even spread gives 0.10).", "r²SCAN": {"crystal's_gap": 2.61, "highest_filled_level": 1.95, "lowest_empty_level": 1.95, "has_gap": false, "sum_of_the_moments'_sizes_muB": 0.46}, "HSE06": {"crystal's_gap": 3.14, "highest_filled_level": 2.31, "lowest_empty_level": 2.35, "has_gap": true, "sum_of_the_moments'_sizes_muB": 0.32, "bands": [[0.61, 1.09, 1.0, 0.0, 0.87], [0.61, 2.31, 1.0, 0.8, 0.0], [0.68, 1.05, 1.0, 0.0, 0.87], [0.68, 2.17, 1.0, 0.95, 0.0], [2.35, 3.41, 0.0, 0.01, 0.73], [2.47, 3.26, 0.0, 0.0, 0.83], [2.69, 3.41, 0.0, 0.17, 0.06], [2.72, 3.81, 0.0, 0.22, 0.05]]}, "dielectric-dependent r²SCAN hybrid": {"crystal's_gap": 3.51, "highest_filled_level": 2.33, "lowest_empty_level": 2.66, "has_gap": true, "sum_of_the_moments'_sizes_muB": 0.34}}, "structure_in_r²SCAN": {"about": "z is along the line, and y normal to (0001). The atoms nearest to a core are given as element, x, y and z in Å from its middle, and Löwdin charge in e (less the cell's mean). Atoms count as bonded within 1.2 times the crystal's bond, and like ones that share no unlike neighbour within 1.22 times their covalent radii's sum and 1.4 bonds (1.5 if both lack a neighbour). A core is named after the element of most of its oddly bonded atoms.", "cell_ang": [[16.21, -18.64, 0.07], [16.06, 18.64, -0.03], [0.0, 0.0, 6.16]], "Si core": {"period_ang": 3.08, "in_6.16_ang_of_line": {"rings_of_3_4_5_or_7_atoms": {"5": 4, "7": 6}, "atoms_without_their_four_usual_neighbours": {"Si bonded to 2 C and 2 Si": 4}}, "shortest_and_longest_bonds_ang": {"Si–C": [1.8, 2.18], "Si–Si": [2.18, 2.33]}, "least_and_greatest_bond_angle_deg": [84, 137], "least_and_greatest_Voronoi_volume_percent_over_the_crystal's": [-12.5, 17.7], "electron's_potential_energy_around_it_over_the_far_atoms'_eV": -0.11, "atoms": ["Si -0.58 -0.67 1.09 0.58", "Si -0.58 -0.68 4.17 0.58", "Si -1.26 0.83 2.74 0.56", "Si -1.26 0.83 5.81 0.56", "C 1.02 -1.22 3.39 -1.00", "C 1.02 -1.22 0.31 -1.00", "Si 1.81 -0.36 1.79 0.96", "Si 1.81 -0.36 4.86 0.96", "C 1.65 1.81 4.67 -0.96", "C 1.65 1.81 1.59 -0.96", "C -1.99 -1.83 1.39 -1.09", "C -1.99 -1.83 4.47 -1.09", "C -1.00 2.60 2.99 -1.05", "C -1.00 2.60 6.07 -1.05", "Si -0.02 2.96 1.47 1.04", "Si -0.02 2.96 4.55 1.04", "C -3.01 0.44 2.87 -1.11", "C -3.01 0.44 5.95 -1.11", "Si -2.91 -1.36 2.93 1.14", "Si -2.91 -1.36 6.01 1.14", "Si 0.92 -3.17 0.14 1.03", "Si 0.92 -3.17 3.22 1.03", "Si 2.58 2.42 0.04 0.98", "Si 2.58 2.42 3.12 0.98"]}, "C core": {"period_ang": 3.08, "in_6.16_ang_of_line": {"rings_of_3_4_5_or_7_atoms": {"5": 2, "7": 6}, "atoms_without_their_four_usual_neighbours": {"C bonded to 1 C and 2 Si": 4}}, "shortest_and_longest_bonds_ang": {"Si–C": [1.78, 2.06], "C–C": [1.36, 1.36]}, "least_and_greatest_bond_angle_deg": [87, 145], "least_and_greatest_Voronoi_volume_percent_over_the_crystal's": [-14.0, 12.2], "electron's_potential_energy_around_it_over_the_far_atoms'_eV": 0.21, "atoms": ["C -0.36 0.46 2.11 -0.53", "C -0.36 0.46 5.19 -0.53", "C 0.18 -0.74 1.75 -0.61", "C 0.18 -0.74 4.83 -0.61", "Si 0.98 1.65 2.81 1.05", "Si 0.98 1.65 5.89 1.05", "Si 1.97 -0.51 1.50 1.12", "Si 1.97 -0.51 4.57 1.12", "Si -2.06 0.92 4.82 1.02", "Si -2.06 0.92 1.75 1.02", "C 1.95 1.28 1.30 -1.10", "C 1.95 1.28 4.38 -1.10", "Si -0.12 -2.51 4.66 1.04", "Si -0.12 -2.51 1.58 1.04", "C -2.87 0.12 0.19 -0.98", "C -2.87 0.12 3.27 -0.98", "C 2.75 -1.12 3.04 -1.13", "C 2.75 -1.12 6.12 -1.13", "C -1.06 -2.97 3.13 -1.03", "C -1.06 -2.97 0.05 -1.03", "Si -2.76 -1.94 3.18 1.01", "Si -2.76 -1.94 0.10 1.01", "C -1.95 2.92 4.67 -1.01", "C -1.95 2.92 1.59 -1.01", "C 0.76 3.47 2.99 -1.07", "C 0.76 3.47 6.07 -1.07"]}}, "notes_on_the_results": {"doubts": ["In r²SCAN this cell has little or no gap, so its energy and structure may depend on the few k-points along the line, and a hybrid's gap or moments there can be false.", "The DFT code warned of gap_may_close in HSE06 and the dielectric-dependent r²SCAN hybrid."]}, "run_times": ["r²SCAN relaxations of a clean dipole's atoms and cell, in the DFT code, 5 runs (356 to 360 atoms): 2,312 to 3,197 s each on 8 vCPUs (AMD EPYC).", "r²SCAN band edges of a clean dipole, in the DFT code, 2 runs (356 atoms): 126 to 168 s each on 16 vCPUs (AMD EPYC).", "r²SCAN band edges of a clean dipole, in the DFT code (356 atoms): 55 s on one H100.", "r²SCAN single point of a clean dipole, with a search for lower electronic states, in the DFT code (356 atoms): 479 s on 16 vCPUs (AMD EPYC).", "HSE06 single point of a clean dipole, with a search for lower electronic states, in the DFT code (356 atoms): 31 s on one H200.", "dielectric-dependent r²SCAN hybrid single point of a clean dipole, with a search for lower electronic states, in the DFT code (356 atoms): 59 s on one H200.", "r²SCAN relaxations of the stacking fault alone, in the DFT code (14 atoms): 22 s on 8 vCPUs (AMD EPYC).", "a search for other forms of the cores, with the learned potential PET-MAD, 2 runs (360 atoms): 648 to 660 s each on 16 vCPUs (AMD EPYC).", "r²SCAN single point of the perfect supercell, with a search for lower electronic states, in the DFT code (384 atoms): 167 s on 16 vCPUs (AMD EPYC).", "HSE06 single point of the perfect supercell, with a search for lower electronic states, in the DFT code (384 atoms): 24 s on one H200.", "dielectric-dependent r²SCAN hybrid single point of the perfect supercell, with a search for lower electronic states, in the DFT code (384 atoms): 32 s on one H200."]}